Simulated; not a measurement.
{"material": "amorphous Ge₁₃Ga₉Te₇₈", "family": "chalcogenide glasses", "design": {"Ge": 13, "As": 0, "Sb": 0, "Si": 0, "Ga": 9, "chalcogens": {"Te": 100}}, "nominal_atomic_percent": {"Ge": 13, "Ga": 9, "Te": 78.0}, "method": "One small cell of this glass, which a learned potential quenched from the melt. r²SCAN-D3 in the DFT code relaxed the atoms without spin, in a cell whose volume the potential had set, and HSE06 was run on the result. A gap lies between a cell's highest filled and lowest empty levels at Γ. The gap without tail states leaves about four orbitals per hundred atoms out of each band. The formation energy is from the elements' crystals, with no correction. The quench is many orders of magnitude faster than any real melt's, and the glass has no hydrogen or pores, so a deposited film may be denser or lighter. This composition may crystallise or unmix when it is really melted. In tests r²SCAN-D3 lowered the potential's resting cells by 20 to 75 meV/atom, so the potential's structures are approximate.", "check_against_measurements": "None of these values has been checked against measurements.", "atoms_in_the_cell": {"Ga": 8, "Ge": 10, "Te": 63}, "shows_crystalline_order": false, "formation_energy_ev_per_atom": -0.017, "r2scan_gap_ev": 0.241, "r2scan_gap_without_tail_states_ev": 0.911, "hse06_gap_ev": 0.453, "hse06_gap_without_tail_states_ev": 1.263, "relaxation": {"converged": true, "steps": 29, "energy_change_ev": -2.768, "largest_force_left_ev_per_angstrom": 0.042}, "structure_from_the_learned_potential": {"cubic_cell_side_angstrom": 14.202, "positions_angstrom": {"Ga": [[7.157, 7.451, 6.397], [8.067, 8.785, 0.224], [9.635, 9.381, 8.735], [9.557, 5.551, 7.772], [6.373, 11.185, 6.915], [5.57, 8.186, 2.881], [12.505, 8.281, 6.078], [2.782, 2.85, 2.192]], "Ge": [[11.949, 10.271, 3.535], [5.842, 2.484, 4.367], [14.028, 4.203, 3.709], [0.302, 1.876, 10.383], [13.569, 1.451, 6.347], [11.019, 3.289, 10.751], [14.017, 3.019, 14.093], [2.137, 10.644, 6.839], [4.136, 0.723, 10.881], [1.484, 8.396, 10.239]], "Te": [[0.583, 10.502, 9.03], [9.652, 13.322, 7.678], [13.474, 4.238, 11.046], [6.509, 6.914, 13.415], [8.551, 0.756, 2.472], [11.432, 7.716, 3.751], [6.1, 2.818, 8.24], [4.324, 12.345, 10.299], [3.996, 5.961, 10.941], [10.919, 10.468, 12.602], [10.34, 4.807, 0.168], [7.895, 9.276, 2.756], [4.022, 9.791, 1.479], [3.534, 8.768, 11.824], [1.187, 14.173, 5.15], [11.308, 3.778, 3.764], [10.317, 3.118, 8.262], [10.985, 0.913, 11.883], [13.775, 7.7, 11.859], [8.66, 5.649, 5.329], [7.648, 3.402, 2.696], [2.699, 13.302, 7.264], [11.325, 1.3, 4.943], [13.018, 0.485, 8.719], [2.248, 6.337, 8.821], [11.274, 1.939, 0.272], [2.846, 11.52, 12.539], [8.552, 9.72, 6.321], [10.836, 11.578, 9.519], [7.816, 8.593, 10.423], [13.593, 5.591, 1.011], [7.539, 0.565, 14.061], [2.796, 3.646, 13.85], [4.345, 4.018, 5.843], [10.557, 8.068, 14.043], [11.424, 7.379, 8.379], [4.795, 7.832, 5.376], [13.683, 10.364, 12.636], [4.404, 0.971, 2.842], [7.469, 10.878, 12.903], [7.1, 12.843, 8.79], [5.927, 12.355, 4.614], [9.184, 4.751, 11.883], [2.881, 5.057, 3.639], [14.134, 10.83, 2.253], [12.402, 10.917, 6.005], [2.663, 2.307, 9.393], [7.248, 1.286, 6.212], [0.362, 0.341, 12.548], [7.159, 6.332, 8.882], [5.685, 5.881, 1.604], [6.532, 1.746, 10.933], [0.883, 7.648, 5.986], [12.423, 13.183, 1.267], [3.086, 0.558, 13.344], [3.512, 11.344, 3.737], [0.213, 3.862, 6.458], [2.02, 6.29, 0.568], [10.23, 11.868, 2.352], [6.095, 12.483, 0.487], [0.362, 1.822, 2.396], [4.47, 9.66, 7.934], [1.191, 8.414, 3.306]]}}, "structure_relaxed_by_dft": {"cubic_cell_side_angstrom": 14.202, "positions_angstrom": {"Ga": [[7.341, 7.724, 6.484], [8.041, 8.992, 0.301], [9.599, 9.613, 9.011], [9.596, 5.737, 7.99], [6.362, 11.313, 7.099], [5.387, 8.571, 3.031], [12.179, 8.316, 6.308], [2.93, 2.934, 2.244]], "Ge": [[12.382, 10.147, 3.256], [5.723, 2.467, 4.582], [13.592, 3.778, 3.518], [0.494, 1.804, 10.105], [13.398, 1.364, 6.301], [11.26, 3.553, 10.544], [14.073, 3.375, 14.112], [0.509, 10.265, 7.022], [4.066, 0.545, 10.835], [1.562, 7.88, 10.242]], "Te": [[0.276, 10.119, 9.622], [9.38, 13.504, 8.272], [13.767, 4.288, 10.171], [6.733, 6.994, 13.487], [8.3, 0.814, 2.476], [10.975, 7.39, 4.177], [6.041, 2.972, 8.497], [3.784, 12.197, 10.047], [3.7, 5.19, 10.631], [11.65, 9.945, 12.628], [10.962, 5.312, 14.072], [7.767, 9.465, 2.827], [3.765, 10.076, 1.616], [3.885, 8.041, 11.493], [0.739, 13.92, 4.964], [11.022, 3.355, 3.638], [10.271, 3.236, 8.181], [11.28, 1.243, 11.828], [14.13, 6.801, 12.043], [8.913, 5.92, 5.369], [7.438, 3.403, 2.792], [2.114, 12.41, 6.765], [11.344, 0.859, 4.688], [13.081, 0.332, 8.677], [2.366, 6.192, 8.403], [11.279, 2.36, 0.276], [3.638, 10.904, 12.477], [8.631, 9.989, 6.548], [10.954, 11.724, 9.716], [7.684, 8.864, 10.633], [13.692, 5.618, 1.666], [7.853, 0.666, 13.983], [2.99, 3.8, 13.93], [4.075, 3.859, 6.007], [10.69, 8.393, 0.48], [11.362, 7.565, 8.701], [4.837, 7.792, 5.564], [0.085, 9.371, 13.223], [4.256, 0.91, 3.104], [8.192, 10.987, 12.786], [6.866, 12.712, 9.204], [5.98, 12.694, 4.931], [9.492, 5.046, 11.724], [2.998, 5.142, 3.704], [14.164, 11.579, 1.827], [12.353, 11.016, 6.003], [2.794, 1.884, 8.908], [7.469, 1.709, 6.422], [0.204, 0.555, 12.414], [7.208, 6.565, 8.864], [5.376, 6.233, 1.63], [6.448, 1.712, 10.896], [0.57, 7.833, 5.996], [11.878, 12.942, 0.543], [2.992, 0.637, 13.234], [3.59, 11.525, 4.246], [0.051, 3.834, 6.084], [2.603, 6.389, 0.855], [10.246, 11.719, 2.297], [6.1, 12.716, 13.538], [0.458, 1.812, 2.124], [4.431, 9.651, 7.658], [1.449, 9.244, 2.992]]}}, "run_times": ["a learned potential's quench at 0.5 K/ps in LAMMPS, 4 melts to a run, 4 runs (400 atoms): 4,289 to 4,392 s each on 4 vCPUs (Intel Xeon).", "a learned potential's quench of 6 small cells in LAMMPS (81 atoms): 210 s on 4 vCPUs (AMD EPYC).", "r²SCAN-D3 relaxation, 6 runs (79 to 81 atoms): 322 to 779 s each on 16 vCPUs (AMD EPYC, Intel Xeon).", "r²SCAN-D3 single point, 6 runs (79 to 81 atoms): 10 to 23 s each on 16 vCPUs (AMD EPYC, Intel Xeon).", "HSE06 single point, 6 runs (79 to 81 atoms): 27 to 74 s each on 16 vCPUs (AMD EPYC, Intel Xeon)."]}